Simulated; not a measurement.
{"series": "Single impacts of Ar at 50 eV on a free monolayer of h-BN, at 75° from the normal", "what_changes": "the aim, and with it the azimuth", "about": "These values are gathered from the members' own records, and the series may have further members that aren't given here. A pair of members is compared in the methods that have both. The methods disagree on it if two put it in opposite orders, each by more than any stated margin, and it's otherwise too close to tell if one is within that margin. Signs are counted likewise. A percentage is null where the mean size is within the margin. Agreement between methods doesn't show that they're right.", "quantities": [{"quantity": "the share of its energy that the projectile takes away, in %", "methods_and_checks": ["Each value is from one trajectory of a neutral atom into a slab at rest, by Born–Oppenheimer dynamics in VASP in the functional that is named. It hasn't been checked against measurements. The periodic cells are small, which can change what leaves and the damage. Such cells were tested against much larger ones with Ar, on a learned potential. Where either cell lost an atom off its top, both lost as many in about 70%. The counts of broken bonds differed by 28% of their mean. Bonds are judged by distance."], "members": [{"member": "point 1 of an evenly scattered sequence", "note": "In r²SCAN: The Ar is reflected, and keeps 45.53 eV (91.1% of its energy). Nothing else leaves within 174 fs. No bond is left broken or new.", "r²SCAN": 91.1}, {"member": "point 2 of an evenly scattered sequence", "note": "In r²SCAN: The Ar is reflected, and keeps 45.72 eV (91.4% of its energy). Nothing else leaves within 181 fs. No bond is left broken or new.", "r²SCAN": 91.4}]}, {"quantity": "the projectile's greatest depth beneath the host's highest atom, in Å", "methods_and_checks": ["Each value is from one trajectory of a neutral atom into a slab at rest, by Born–Oppenheimer dynamics in VASP in the functional that is named. It hasn't been checked against measurements."], "members": [{"member": "point 1 of an evenly scattered sequence", "r²SCAN": -1.91}, {"member": "point 2 of an evenly scattered sequence", "r²SCAN": -1.91}]}, {"quantity": "the greatest kinetic energy of any of the slab's atoms, in eV", "methods_and_checks": ["Each value is from one trajectory of a neutral atom into a slab at rest, by Born–Oppenheimer dynamics in VASP in the functional that is named. It hasn't been checked against measurements."], "members": [{"member": "point 1 of an evenly scattered sequence", "r²SCAN": 1.31}, {"member": "point 2 of an evenly scattered sequence", "r²SCAN": 0.93}]}, {"quantity": "the potential energy at the step with the greatest force on the projectile, in eV", "methods_and_checks": ["Single points in VASP on structures from one r²SCAN trajectory for each member, counted from the slab at rest and the projectile far away. All the methods share those structures, and what an impact leaves is partly chance, so their agreement doesn't make a jump between members a trend. No such energy has been checked against a measurement."], "members": [{"member": "point 1 of an evenly scattered sequence", "r²SCAN": 2.91, "r²SCAN+rVV10": 2.79, "PBEsol": 2.67, "RPBE": 3.25, "HSE06": 2.98}, {"member": "point 2 of an evenly scattered sequence", "r²SCAN": 3.06, "r²SCAN+rVV10": 2.94, "PBEsol": 2.79, "RPBE": 3.35}], "agreement": {"margin": 0.2, "all methods": {"on_each_member's_sign": {"agree": 2, "disagree": 0}, "on_each_pair's_order": {"agree": 0, "disagree": 0, "too_close_to_tell": 1}}, "r²SCAN+rVV10 against r²SCAN": {"on_each_member's_sign": {"agree": 2, "disagree": 0}, "on_each_pair's_order": {"agree": 0, "disagree": 0, "too_close_to_tell": 1}, "mean_difference": -0.12, "mean_absolute_difference_as_percent_of_the_mean_size": 4.0, "mean_absolute_difference_in_changes_between_members_as_percent_of_their_mean_size": null}, "PBEsol against r²SCAN": {"on_each_member's_sign": {"agree": 2, "disagree": 0}, "on_each_pair's_order": {"agree": 0, "disagree": 0, "too_close_to_tell": 1}, "mean_difference": -0.255, "mean_absolute_difference_as_percent_of_the_mean_size": 8.5, "mean_absolute_difference_in_changes_between_members_as_percent_of_their_mean_size": null}, "RPBE against r²SCAN": {"on_each_member's_sign": {"agree": 2, "disagree": 0}, "on_each_pair's_order": {"agree": 0, "disagree": 0, "too_close_to_tell": 1}, "mean_difference": 0.315, "mean_absolute_difference_as_percent_of_the_mean_size": 10.6, "mean_absolute_difference_in_changes_between_members_as_percent_of_their_mean_size": null}}}]}